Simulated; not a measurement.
{"formula": "RbAlTiO4", "space_group": "Pna2_1", "property": "orbital make-up of the electronic states", "method": {"name": "r²SCAN, with Löwdin's projections of the states", "program": "our DFT code", "known_error": "In our tests on 61 crystals, our DFT code and VASP agreed within 0.05 eV on a centre and 1 point on a share nine times in ten, but another choice of orbitals often changes a share by 10 to 60% of itself, and typically moves a centre by 0.1 eV, or by 0.3 for an early metal's d and 0.7 for a metal's p."}, "notes": ["Our DFT code projects the states on free atoms' orbitals, made orthogonal by Löwdin's method, and our own script averages over energy, so counts and shares are approximate.", "A shell's centre is the mean energy of the middle 80% of its filled states, over all its element's atoms, and its marks are the means around their 10% and 90% points. Its count includes its share of the bonds, so a formally empty shell has one too.", "What a shell has below the lowest energy that is counted, as in the 2s bands of N, O and F, is left out, so its count can be short.", "Energies are from the valence-band top, and states are counted down to −12 eV, or −17 for Rb 4p. A shell may have gaps between its marks, so its centre is a mean and needn't be a level. Weight in a distant band can pull a mark far out, and the centre too.", "The shares of the highest filled and the lowest empty state are means over any states that are degenerate with them. Those within 0.3 eV can differ, since a flatter band nearby can outweigh that state.", "The rest of the states lies in shells that aren't named, such as most elements' outer s, or in no orbital, as between the atoms. At the lowest empty state it is so large that the named shells are a poor description. Most metals' empty p shells aren't projected on, so their neighbours' counts and shares take in part of that weight.", "These states are calculated without spin–orbit coupling, which would split Rb 4p.", "The remaining notes are on the crystal's structure and ground state.", "In a wide-gap oxide of Ti, V, Nb, Ta, Mo or W, the gap in r²SCAN is typically 0 to 15% below the measured edge of absorption, by our tests."], "values": {"filled_shells": {"Rb 4p": {"electrons_per_atom": 6.0, "centre_eV": -8.6, "lower_mark_eV": -8.7, "upper_mark_eV": -8.5}, "Al 3p": {"electrons_per_atom": 0.7, "centre_eV": -2.66, "lower_mark_eV": -3.7, "upper_mark_eV": -1.2}, "Ti 3d": {"electrons_per_atom": 2.1, "centre_eV": -2.31, "lower_mark_eV": -3.6, "upper_mark_eV": -1.2}, "O 2p": {"electrons_per_atom": 5.1, "centre_eV": -1.66, "lower_mark_eV": -3.4, "upper_mark_eV": -0.3}}, "shares_within_0.3_eV_of_the_valence_band_top_percent": {"O 2p": 97, "Ti 3d": 1, "the rest": 2}, "shares_within_0.3_eV_of_the_conduction_band_bottom_percent": {"Ti 3d": 76, "O 2p": 14, "Al 3p": 3, "the rest": 6}, "shares_of_the_highest_filled_state_percent": {"O 2p": 97, "Ti 3d": 1, "the rest": 1}, "shares_of_the_lowest_empty_state_percent": {"Ti 3d": 8, "O 2p": 2, "Al 3p": 1, "the rest": 89}}, "structure": {"cell": {"a": 8.823, "b": 9.625, "c": 5.619}, "sites": [["Rb", "4a", -0.0015, 0.2128, 0], ["Al", "4a", 0.2002, 0.5822, 0.0265], ["Ti", "4a", 0.1994, 0.4209, 0.5266], ["O", "4a", 0.0024, 0.5712, 0.0187], ["O", "4a", 0.227, 0.9608, 0.7318], ["O", "4a", 0.2287, 0.0475, 0.2406], ["O", "4a", 0.2467, 0.749, 0.1266]], "relaxed_in": "r²SCAN", "starting_structure": "a guess, made by putting other elements into another crystal's structure, and relaxing or resizing it with learned potentials"}, "ground_state": {"method": "r²SCAN", "program": "our DFT code", "energy_above_hull_meV_per_atom": 5, "magnetic_order": "none"}, "notes_on_the_results": {"notes": ["The highest energy at which Rb 4p holds most of the states is −8.49 eV, and the next band begins 4.20 eV above that.", "The remaining notes are on the crystal's structure and ground state.", "The crystal lies 5 meV per atom above another structure of this formula, one from our own calculations in space group P6_3."]}, "run_times": {"this_property": ["Our DFT code, r²SCAN single point with density of states (28 atoms, 45 k-points, 420-point k-mesh for the density of states): 2.4 min on 16 vCPUs (Intel Xeon)."]}}